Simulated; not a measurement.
{"formula": "Sr5Sb3F", "space_group": "I4/mcm", "property": "Bader charges", "method": {"name": "r²SCAN+rVV10, with Bader's analysis of the density", "program": "our DFT code", "known_error": "In our tests on over 100 crystals, our DFT code's and VASP's mean charges of an element differed by 0.01 e in the median, and by about 0.3 e at most, in perchlorates, where our DFT code's match a calculation with all the electrons."}, "notes": ["Sites are numbered by element in the order of the structure's list, and are given only where an element's atoms differ by 0.05 e or more.", "A Bader charge is not an oxidation state: in a salt it's usually smaller, and in an alloy it also counts how the atoms share the space.", "Our own script averages the atoms' charges, and gives any maximum of the density on a bond between two like atoms of a non-metal or metalloid to those atoms.", "The values leave out spin–orbit coupling.", "The remaining notes are on the crystal's structure and ground state.", "Without spin–orbit coupling, a narrow gap in r²SCAN+rVV10 of a compound of Sb, Te, Hg or Tl can be too wide as well as too narrow.", "With spin–orbit coupling a gap in r²SCAN+rVV10 is usually too narrow, so it needn't be nearer the real one than the gap without."], "structure": {"cell": {"a": 8.93, "c": 14.608}, "sites": [["Sr", "4c", 0, 0, 0], ["Sr", "16l", 0.1497, 0.6497, 0.1412], ["Sb", "4a", 0, 0, 0.25], ["Sb", "8h", 0.3454, 0.8454, 0], ["F", "4b", 0, 0.5, 0.25]], "relaxed_in": "r²SCAN+rVV10", "starting_structure": "a guess, made by putting other elements into another crystal's structure, and relaxing or resizing it with learned potentials"}, "values": {"mean_charges_e": {"Sr": 1.41, "Sb": -2.05, "F": -0.91}, "charges_of_unlike_sites_e": {"Sr1": 1.36, "Sr2": 1.42, "Sb1": -2.11, "Sb2": -2.02}, "mean_basin_volumes_Å3": {"Sr": 21.4, "Sb": 55.9, "F": 16.3}}, "ground_state": {"method": "r²SCAN+rVV10", "program": "our DFT code", "energy_above_hull_meV_per_atom": 0, "magnetic_order": "none"}, "run_times": {"this_property": ["Our DFT code, r²SCAN+rVV10 single point with Bader charges (18 atoms, 75 k-points): 52 s on 4 vCPUs (AMD EPYC)."]}}